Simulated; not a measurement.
{"subject": "Segregation of Zn to the Σ3 (111)[1-10] symmetric tilt boundary of Mo (bcc)", "series": ["Guests at the Σ3 (111)[1-10] symmetric tilt boundary of Mo (bcc), in which the guest changes", "Zn at the grain boundaries of Mo (bcc), in which the boundary changes", "Zn at the Σ3 (111)[1-10] symmetric tilt boundary of bcc metals, in which the host changes"], "method": "Plane-wave PAW r²SCAN, at a cutoff of 450 eV, with no spin–orbit coupling, zero-point energy or entropy. The periodic cell has 120 sites and one guest for every 0.69 nm² of the boundary, 8.9 Å from its images. Its size is fixed, and its second boundary, whose atoms are held, is 13.9 Å away. The learned potential PET-MAD proposed forms at the boundary from 24 starts. r²SCAN relaxed 6 of those forms, mostly the likeliest to be lowest. The perfect crystal, in a cell of 128 sites, was searched likewise. The starts had the guest both on sites and in holes, and an atom that it replaces goes to the perfect crystal. The boundary has more symmetry than the whole cell, so some of the forms that were relaxed may be near copies. Only the lowest of any that match is listed. A guest beside a vacancy wasn't tried, and a large one may lie lower there. Relaxations ran to 0.015 eV/Å, looser than the program's default, on 6 k-points with a Gaussian smearing of 0.25 eV. Each energy is a single point on 30 k-points, at a smearing of 0.15 eV, with a search for lower electronic states, extrapolated to no smearing. In those the program solves a few k-points and interpolates to the rest, which isn't its default, and the search's trials take a coarser mesh. The other cells' meshes are about as dense. The other methods are such single points on r²SCAN's lowest structures, scaled to their own volume of Mo: PBEsol (300 eV, lengths × 0.9932) and RPBE (300 eV, lengths × 1.008). Neighbours are an element's atoms up to 1.25 times as far as its nearest. A segregation energy is a form's energy less that of the guest's lowest form in the perfect crystal, so a negative one means that the boundary binds it. Whether the guest would dissolve or precipitate isn't tested.", "known_errors": "In our tests on 14 cases in metals, twice the area moved the lowest segregation energy by 0.04 eV on average (6% of the mean size, and at most 0.20 eV), and the change in the work of separation by 0.05 eV on average (5% of the mean size, and at most 0.39 eV). Harder searches on other potentials found a form over 0.05 eV lower, in the bulk or at the boundary, in none of 40 random cases, and on the faces in 1 of 40.", "lab_check": "This sort missed its lab check, of segregation energies in metals. Differences between guests' enthalpies in one metal were off by 0.43 eV, or 139% of their measured size. The median of three of our higher-energy boundaries stood for a polycrystal. Ours is the lowest site's energy at 0 K, while a measurement is made hot, and averages over many sites.", "clean_boundary": {"method": "r²SCAN", "crystal": "bcc", "sigma": 3, "disorientation_deg": 60.0, "energy_J_m2": 2.026, "excess_volume_A": 0.26, "work_of_separation_J_m2": 4.41, "roomiest_hole_radius_A": 2.1, "roomiest_hole_radius_in_the_bulk_A": 1.76, "repeat_in_coincidence_cells": 1, "found_by": "A search of 2,861 trials on interatomic potentials, ranked by the learned PET-MAD, varied the grains' slide, the boundary's number of atoms and its repeat, at the crystal's composition. r²SCAN relaxed the lowest candidates, and this is the lowest of those that ended soundly, or the simplest that ties with it. Another form lies within 3% of its energy."}, "in_the_perfect_crystal": [{"form": "in place of Mo", "r²SCAN": {"site_without_the_guest": {"neighbours": "14 Mo at a mean 2.91 Å", "Voronoi_volume_A3": 15.6}, "guest_to_neighbours_A": {"Mo": [2.76, 2.76, 2.76, 2.76, 2.76, 2.76, 2.76, 2.76, 3.11, 3.11, 3.11, 3.11, 3.11, 3.11]}, "guest_Voronoi_volume_A3": 15.9, "largest_move_of_the_host_A": 0.04, "guest_Bader_charge_e": -0.15}}], "at_the_boundary": [{"form": "in place of Mo, 1.2 Å from the plane (the tightest site)", "r²SCAN": {"site_without_the_guest": {"neighbours": "10 Mo at a mean 2.77 Å", "Voronoi_volume_A3": 15.4}, "guest_to_neighbours_A": {"Mo": [2.46, 2.51, 2.64, 2.65, 2.65, 2.8, 2.91, 2.91, 2.91, 2.93, 3.01]}, "guest_Voronoi_volume_A3": 15.1, "largest_move_of_the_host_A": 0.12, "guest_Bader_charge_e": -0.47, "segregation_energy_eV": -0.61}}, {"form": "in place of Mo, on the plane (the roomiest site)", "r²SCAN": {"site_without_the_guest": {"neighbours": "14 Mo at a mean 3.00 Å", "Voronoi_volume_A3": 18.1}, "guest_to_neighbours_A": {"Mo": [2.79, 2.8, 2.84, 2.84, 2.85, 2.88, 2.97, 3.0, 3.05, 3.07, 3.18, 3.21, 3.29, 3.29]}, "guest_Voronoi_volume_A3": 18.2, "largest_move_of_the_host_A": 0.06, "guest_Bader_charge_e": -0.13, "segregation_energy_eV": -0.5}}, {"form": "in place of Mo, 1.9 Å from the plane", "r²SCAN": {"site_without_the_guest": {"neighbours": "13 Mo at a mean 2.93 Å", "Voronoi_volume_A3": 17.0}, "guest_to_neighbours_A": {"Mo": [2.69, 2.69, 2.69, 2.78, 2.78, 2.78, 2.87, 3.01, 3.13, 3.19, 3.2, 3.2, 3.22]}, "guest_Voronoi_volume_A3": 17.3, "largest_move_of_the_host_A": 0.06, "guest_Bader_charge_e": -0.12, "segregation_energy_eV": -0.15}}, {"form": "interstitial, on the plane", "r²SCAN": {"nearest_site_of_the_clean_cell_A": 1.92, "guest_to_neighbours_A": {"Mo": [2.34, 2.34, 2.64, 2.64, 2.65, 2.79, 2.8, 2.83, 2.84, 2.9, 2.91]}, "guest_Voronoi_volume_A3": 13.8, "largest_move_of_the_host_A": 0.42, "guest_Bader_charge_e": -0.43, "segregation_energy_eV": -0.13}}], "lowest_form": {"segregation_energy_eV": {"r²SCAN": -0.61, "PBEsol": -0.51, "RPBE": -0.46}, "agreement": "The methods agree on the sign. In r²SCAN, PBEsol and RPBE the boundary binds the guest. They span 0.15 eV, or 25% of the largest."}, "cohesion": {"method": "The cell is parted at the weakest cut that was found for the clean boundary (others may be as weak) by 13 Å of vacuum, with a dipole correction, and relaxed. The change in the work of separation is the guest's energy on the faces less that in its lowest form at the boundary (Rice and Wang's measure), so a positive one strengthens it and a negative one embrittles it. This is ideal brittle parting, with no plasticity, and it matters only as far as the guest gathers there. r²SCAN relaxed 3 of the potential's forms on the faces.", "lab_check": "This sort passed its lab check, of the sign of a guest's effect on cohesion in metals. Most of those measurements are loose, and the size of the change is unchecked.", "with_the_guest_in_its_lowest_form_on_or_just_under_either_face": {"form": "added, 1.0 Å beyond the outermost plane of a face", "r²SCAN": {"guest_to_neighbours_A": {"Mo": [2.58, 2.77, 2.77, 2.78, 3.03, 3.03, 3.03]}, "largest_move_of_the_host_A": 0.17, "guest_Bader_charge_e": -0.25, "change_in_work_function_eV": 0.16, "segregation_energy_eV": -1.39}, "change_in_work_of_separation_eV_per_guest": {"r²SCAN": -0.77, "PBEsol": -0.82, "RPBE": -0.92}, "at_this_coverage": {"r²SCAN": {"J_m2": -0.18, "percent_of_the_clean_work": -4.1}}, "agreement": "The methods agree on the sign. In r²SCAN, PBEsol and RPBE it lowers the work of separation of the boundary. They span 0.15 eV, or 16% of the largest."}, "with_the_guest_left_where_that_cut_finds_it": {"form": "in place of Mo, in the outermost plane of a face", "r²SCAN": {"site_without_the_guest": {"neighbours": "7 Mo at a mean 2.76 Å"}, "guest_to_neighbours_A": {"Mo": [2.6, 2.76, 2.76, 2.76, 2.97, 2.97, 2.97]}, "largest_move_of_the_host_A": 0.1, "guest_Bader_charge_e": -0.2, "change_in_work_function_eV": 0.08, "segregation_energy_eV": -1.28}, "change_in_work_of_separation_eV_per_guest": {"r²SCAN": -0.67, "PBEsol": -0.77, "RPBE": -0.84}, "at_this_coverage": {"r²SCAN": {"J_m2": -0.16, "percent_of_the_clean_work": -3.5}}, "agreement": "The methods agree on the sign. In r²SCAN, PBEsol and RPBE it lowers the work of this parting, which isn't the easiest. They span 0.17 eV, or 20% of the largest."}}, "structure": {"about": "The lowest form at the boundary, relaxed in r²SCAN, in Å, from the guest outwards. The boundary is normal to z.", "cell": [[8.912, 0.0, 0.0], [4.456, 7.718, 0.0], [0.0, 0.0, 27.811]], "atoms": "Zn 0.00 0.00 0.00; Mo 0.11 -0.22 2.45; Mo 0.00 0.02 -2.51; Mo 0.00 -2.58 -0.55; Mo 2.24 1.32 -0.53; Mo -2.24 1.32 -0.53; Mo 0.06 2.43 1.40; Mo -2.15 -1.39 1.38; Mo -2.20 -1.24 -1.46; Mo 2.19 -1.24 -1.46; Mo 0.00 2.55 -1.44; Mo 2.28 -1.40 1.37; Mo -2.11 1.04 3.28; Mo 2.33 1.04 3.26; Mo 0.00 -2.55 -3.31; Mo 2.23 1.32 -3.32; Mo -2.23 1.32 -3.32; Mo 0.11 -2.79 3.22; Mo 2.21 -3.84 0.14; Mo -2.21 -3.84 0.15; Mo 4.45 0.04 0.14; Mo 0.12 2.32 4.21; Mo -2.09 3.60 2.56; Mo -2.10 -1.53 4.19; Mo 2.23 -1.26 -4.22; Mo -2.24 -1.26 -4.22; Mo 0.00 2.61 -4.22; Mo 2.32 3.61 2.56; Mo 2.33 -1.53 4.18; Mo -4.33 -0.26 2.56; Mo -2.24 -3.83 -2.42; Mo 4.46 0.01 -2.42; Mo 0.11 -0.24 5.11; Mo 0.00 0.02 -5.15; Mo -4.45 -2.56 -0.50; Mo 4.51 2.47 1.37; Mo 4.45 2.60 -1.51; Mo -4.46 -2.55 -3.28; Mo -4.35 -2.80 3.28; Mo -2.11 1.04 6.02; Mo 2.34 1.04 6.02; Mo 0.00 -2.55 -6.04; Mo 2.23 1.31 -6.04; Mo -2.23 1.31 -6.05; Mo 4.57 2.33 4.20; Mo -2.12 3.63 5.14; Mo 0.12 -2.81 6.02; Mo 4.45 2.60 -4.20; Mo 2.34 3.62 5.13; Mo -4.35 -0.24 5.14; Mo 2.23 -3.83 -5.13; Mo -2.23 -3.83 -5.13; Mo 4.45 0.02 -5.13; Mo 0.11 2.33 6.92; Mo -2.11 -1.53 6.92; Mo 2.22 -1.26 -6.97; Mo -2.23 -1.26 -6.97; Mo 0.00 2.60 -6.96; Mo 2.34 -1.52 6.92; Mo 0.11 -0.24 7.85; Mo 0.00 0.03 -7.88; Mo -4.46 -2.55 -6.04; Mo -4.34 -2.81 6.02; Mo -6.67 -3.83 -2.42; Mo 4.57 2.33 6.92; Mo 4.45 2.60 -6.96; Mo -2.11 3.62 7.85; Mo 2.34 3.62 7.85; Mo -4.34 -0.24 7.85; Mo 2.23 -3.83 -7.87; Mo -2.23 -3.83 -7.87; Mo 4.45 0.03 -7.87; Mo -2.12 1.04 8.76; Mo 2.34 1.04 8.76; Mo 0.00 -2.55 -8.76; Mo -2.23 1.31 -8.76; Mo 2.23 1.31 -8.76; Mo 0.11 -2.82 8.75; Mo 0.11 2.33 9.68; Mo -2.12 -1.53 9.68; Mo 2.22 -1.26 -9.70; Mo -2.23 -1.26 -9.70; Mo 0.00 2.60 -9.70; Mo 2.34 -1.53 9.68; Mo -4.46 -2.55 -8.76; Mo -4.34 -2.82 8.76; Mo 0.11 -0.25 10.58; Mo 0.00 0.02 -10.64; Mo 4.57 2.33 9.68; Mo 4.45 2.60 -9.69; Mo -2.12 3.62 10.58; Mo 2.34 3.62 10.58; Mo -4.34 -0.24 10.58; Mo 2.23 -3.84 -10.64; Mo -2.23 -3.84 -10.64; Mo 4.46 0.02 -10.64; Mo 0.00 -2.55 -11.34; Mo 2.22 1.31 -11.34; Mo -2.23 1.31 -11.34; Mo -2.12 1.05 11.47; Mo 2.34 1.05 11.47; Mo 0.11 -2.81 11.48; Mo -4.46 -2.55 -11.34; Mo -4.35 -2.81 11.47; Mo 0.11 2.33 12.41; Mo -2.12 -1.53 12.41; Mo 2.34 -1.53 12.41; Mo 0.05 2.47 -12.55; Mo -2.17 -1.39 -12.55; Mo 2.28 -1.39 -12.55; Mo 0.10 -0.23 13.35; Mo 4.57 2.33 12.41; Mo 4.51 2.47 -12.55; Mo -2.12 1.05 -13.76; Mo -2.12 3.63 13.35; Mo 2.34 1.05 -13.76; Mo 2.33 3.63 13.35; Mo -4.35 -0.23 13.35; Mo 0.11 -2.81 -13.76; Mo -4.35 -2.81 -13.76"}, "run_times": ["relaxations with the learned potential PET-MAD, which propose the guest's sites, 3 runs (120 to 128 atoms): 49 to 132 s each on 16 vCPUs (AMD EPYC, Intel Xeon).", "r²SCAN relaxation, 12 runs (120 to 129 atoms): 177 to 589 s each on 8 vCPUs (AMD EPYC).", "r²SCAN single point, with a search for lower electronic states, in the DFT code (128 atoms): 340 s on 16 vCPUs (AMD EPYC).", "r²SCAN single point, with a search for lower electronic states, in the DFT code, 9 runs (120 to 128 atoms): 38 to 68 s each on one H200.", "PBEsol stresses of the perfect crystal, for its lattice, in the DFT code (1 atoms): 5 s on 16 vCPUs (AMD EPYC).", "PBEsol single point, with a search for lower electronic states, in the DFT code, 6 runs (120 to 128 atoms): 22 to 30 s each on one H200.", "PBEsol single point, with a search for lower electronic states, in the DFT code (128 atoms): 144 s on 16 vCPUs (AMD EPYC).", "RPBE stresses of the perfect crystal, for its lattice, in the DFT code (1 atoms): 4 s on 16 vCPUs (AMD EPYC).", "RPBE single point, with a search for lower electronic states, in the DFT code, 4 runs (120 to 128 atoms): 20 to 29 s each on one H200.", "RPBE single point, with a search for lower electronic states, in the DFT code (128 atoms): 100 s on 16 vCPUs (AMD EPYC).", "r²SCAN single point, with a search for lower electronic states, in the DFT code, 2 runs (120 atoms): 42 to 45 s each on one H100.", "RPBE single point, with a search for lower electronic states, in the DFT code, 2 runs (120 atoms): 23 to 25 s each on one H100.", "r²SCAN relaxation, in which at least one calculation stopped for want of memory, 5 runs: 527 to 837 s each on 8 vCPUs (AMD EPYC).", "r²SCAN relaxation, 5 runs (120 to 121 atoms): 15 to 23 s each on one H200."]}